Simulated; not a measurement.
{"material": "Fd-3m Si(111) on P-6m2 InSe(0001)", "family": "junctions of semiconductors and insulators", "design": {"substrate": "InSe P-6m2", "film": "Si", "fit": 1}, "method": "One abrupt interface between two stoichiometric slabs in vacuum, at 0 K, with the film strained to the substrate. Indices are on the axes of each space group's standard setting. Each crystal was relaxed beforehand in r²SCAN+rVV10 in VASP. The learned potential PET-MAD ranked its faces and endings, and with D3 chose the arrangement, and but for magnetic metals and some other magnets set the film's thinning and inner displacements and each slab's far face, which DFT holds as they are. r²SCAN+rVV10 in our DFT code (PAW, 480 eV, dipole correction) relaxed up to 6 Å on each side of the interface, and the same atoms of each slab alone, for up to three pairs of endings. The values are those of the pair with the highest work of separation less the cost of its two cuts, which is the potential's less what the bare slabs gain in DFT. A bare slab of diamond, Si, Ge or SiC is then run again, as a single point, from parallel spins on its atoms that lack a fourth neighbour. If that lowers it by over 0.02 J/m², the joined cell is run from the same start. A cell that spin lowers by over 0.005 J/m², and leaves with a force of over 0.3 eV/Å, is relaxed again with it, and each cell's lowest state counts. That is done for the first pair of endings, and for any other that trails it by less than the first's bare slabs gain plus 0.15 J/m², and their ranking then counts each joined cell's gain too. Band edges are those of the unstrained bulk crystals in HSE06, plus any spin–orbit shift, lined up by the atoms' potentials in each slab's middle, and followed to the interface along any field there. The spin–orbit shifts of InSe are from r²SCAN in VASP. For InSe, VASP's first run ended with a residual of over 0.02 in its density, so the shifts are a second's, which left the kinetic energy's density unmixed.", "check_against_measurements": {"summary": "The valence offsets were compared with published measurements on 103 pairs, whatever face was measured, and the conduction offsets on 40, many of them derived from measured gaps. They were 0.91 and 0.93 eV off (root mean square). Half of the valence offsets were within 0.38 eV, but 19 missed by over 1 eV, and the worst by 3.9 eV. Sorted afterwards, those with a face that is said to be made neutral by a partly filled plane, or with a warning of a field, did no better than predicting no change, and those with a gap of over 6 eV were about 1.2 eV off. The work and the dipole are unchecked. About a fifth of the library was added after this comparison: most of its magnets, ordered alloys and semimetals, every crystal of over 24 atoms, and those with Pr, Nd or a noble gas.", "properties": {"valence offset": {"bar": "missed, with a mean error in a change of 0.92 eV, against a bar of 0.35 and 1.76 for predicting no change", "least_change_taken_as_resolved": "0.95 eV"}, "conduction offset": {"bar": "missed, with a mean error in a change of 0.70 eV, against a bar of 0.35 and 1.42 for predicting no change", "least_change_taken_as_resolved": "0.95 eV"}}}, "known_limit": "Our DFT code often warns that a k-mesh, which is shifted off Γ, lacks the crystal's symmetry. For 107 bulk crystals with that warning, the HSE06 gaps were within 0.1 eV of VASP's. Its effect on the slabs is untested.", "warnings": ["Nothing tests how far the two crystals would react in time, or whether this interface could be grown. Other faces, endings or oxygen contents can give very different values."], "caution": "Some of these results are doubtful; see the notes after them.", "substrate": {"formula": "InSe", "space_group": "P-6m2", "lattice_lengths_A": [4.026, 4.026, 16.891], "face": "(0001)", "cells_in_the_ending": 1, "outer_planes_before_relaxing": "Se, In at 1.3 Å", "on_the_relaxed_bare_face": "each element's outermost atom lies at a depth of 0.0 Å for Se and 1.3 Å for In", "hse06_gap_eV": 1.11, "r2scan_rvv10_gap_without_spin_orbit_coupling_eV": 0.79, "spin_orbit_coupling_included": true, "bare_ionisation_energy_eV": 5.67, "bare_electron_affinity_eV": 4.56}, "film": {"formula": "Si", "space_group": "Fd-3m", "lattice_lengths_A": [5.431, 5.431, 5.431], "face": "(111)", "cells_in_the_ending": 1, "outer_planes_before_relaxing": "Si, Si at 0.8 Å", "note": "The lattice lengths are the unstrained crystal's, and the bare levels the strained film's.", "hse06_gap_eV": 1.12, "r2scan_rvv10_gap_without_spin_orbit_coupling_eV": 0.72, "spin_orbit_coupling_included": false, "bare_ionisation_energy_eV": 5.4, "bare_electron_affinity_eV": 4.28}, "fit": "1 cell of Si(111) on 1 of InSe(0001), with [01-1] along [11-20], in 14.0 Å² and 33 atoms; the film is strained by +4.8% and +4.8% in the plane and −1.9% along its normal", "values": {"valence_offset_eV": -0.6, "conduction_offset_eV": -0.6, "work_of_separation_J_per_m2": 0.78, "shortest_distance_across_A": 2.33, "interface_dipole_eV": -0.87, "alignment": "staggered (type II), with the lower conduction edge in Si and the higher valence edge in InSe"}, "standard_errors": {}, "definitions": {"valence_offset_eV": "The film's valence edge less the substrate's.", "conduction_offset_eV": "The film's conduction edge less the substrate's.", "work_of_separation_J_per_m2": "The energy to part the interface into two relaxed slabs, with the film still strained.", "shortest_distance_across_A": "The shortest distance between an atom of the substrate and one of the film.", "interface_dipole_eV": "How far joining raises the film's levels against the substrate's, from where a common vacuum level puts them."}, "search": ["the learned potential PET-MAD, with D3's dispersion, relaxed 32 placings, and has a work of separation of 0.85 J/m² for this one", "InSe ends, before relaxing and in one cell of its face, in Se, In at 1.3 Å", "Si ends, before relaxing and in one cell of its face, in Si, Si at 0.8 Å", "the far face of Si, away from the interface, is capped with hydrogen, which the count of atoms includes"], "other_endings": [], "bonding": "shortest distance across 2.33 Å (Si–Se, the film's atom first); contacts within 1.17 times their covalent radii and 0.7 Å of both atoms' shortest: Si–Se 7.1 per nm² at 2.33 Å", "structure": {"cell_A": [[4.026, 0.0, 0.0], [-2.013, 3.487, 0.0], [0.0, 0.0, 71.68]], "symbols": "Se In In Se Se In In Se Se In In Se Se In In Se Si Si Si Si Si Si Si Si Si Si Si Si Si Si Si Si H", "substrate_atoms": 16, "positions_from_the_learned_potential_A": [[0.0, 0.01, 7.56], [0.0, 2.33, 8.83], [0.0, 2.32, 11.62], [0.0, 0.0, 12.89], [2.01, 1.16, 16.01], [0.0, 0.0, 17.28], [0.0, 0.0, 20.07], [2.01, 1.16, 21.34], [0.0, 0.0, 24.46], [0.0, 2.32, 25.72], [0.0, 2.32, 28.51], [0.0, 0.0, 29.78], [2.01, 1.16, 32.9], [2.01, 3.46, 34.22], [0.0, 3.13, 36.56], [0.0, 0.87, 38.13], [-0.0, 3.33, 62.62], [2.01, 2.17, 61.93], [2.02, 2.16, 59.58], [0.0, 1.0, 58.85], [0.0, 0.99, 56.5], [-0.0, 3.32, 55.78], [0.0, 3.32, 53.43], [2.01, 2.15, 52.71], [2.01, 2.15, 50.35], [-0.0, 0.99, 49.63], [0.0, 0.99, 47.28], [-0.0, 3.32, 46.56], [0.0, 3.31, 44.21], [2.02, 2.15, 43.49], [2.02, 2.17, 41.13], [0.01, 1.01, 40.46], [-0.0, 3.33, 64.12]], "relaxed_positions_A": [[0.0, 0.01, 7.56], [0.0, 2.33, 8.83], [0.0, 2.32, 11.62], [0.0, 0.0, 12.89], [2.01, 1.16, 16.01], [0.0, 0.0, 17.28], [0.0, 0.0, 20.07], [2.01, 1.16, 21.34], [0.0, 0.0, 24.46], [0.0, 2.32, 25.72], [0.0, 2.32, 28.51], [0.0, 0.0, 29.78], [2.01, 1.16, 32.9], [2.01, 3.48, 34.21], [0.01, 3.02, 36.52], [0.01, 0.77, 38.15], [-0.0, 3.31, 62.68], [2.01, 2.15, 61.98], [2.02, 2.14, 59.63], [0.0, 0.98, 58.91], [0.0, 0.97, 56.55], [0.0, 3.3, 55.83], [0.0, 3.3, 53.48], [2.01, 2.13, 52.76], [2.01, 2.13, 50.41], [0.0, 0.97, 49.68], [0.0, 0.97, 47.33], [0.0, 3.3, 46.61], [0.0, 3.3, 44.25], [2.02, 2.13, 43.54], [2.02, 2.14, 41.18], [0.01, 0.97, 40.48], [0.0, 3.31, 64.17]], "largest_force_eV_per_A": 0.03}, "spins_of_the_dangling_bonds": ["from a start with parallel spins, and in our DFT code's spheres, the one atom with a dangling bond on Si's joining face keeps 0.27 µB when it's bare, and next to none in the joined cell", "spin on the dangling bonds of its joining face lowers Si's bare slab by 0.17 J/m², once it's relaxed again", "starting the dangling bonds with spin lowers the joined cell by next to nothing"], "notes_on_the_results": {"warnings": ["Alone, the slab of Si has states deep in its gap, as a face that isn't fully reconstructed does. Its bare levels, the dipole and the work may therefore be far from a real surface's, and so may the line-up where the crystals hardly bond.", "The joined cell has next to no gap in r²SCAN, so the offsets depend on how the states there are filled.", "The joined cell has rearranged, moving an atom of In in InSe by 2.1 Å, and another search could end elsewhere.", "The dangling bonds' spins were started only in the collinear ways that the method names, on structures that were found without them. r²SCAN often favours magnetism too much, and the real face may have none."]}, "run_times": ["structure search with the learned potential PET-MAD and D3 (33 atoms): 71 s on 16 vCPUs (AMD EPYC).", "r²SCAN+rVV10 potentials and edges of a bulk crystal in our DFT code, 2 runs (2 to 8 atoms): 5 to 7 s each on 16 vCPUs (AMD EPYC, Intel Xeon).", "HSE06 band edges of a bulk crystal in our DFT code, 2 runs (2 to 8 atoms): 6 to 10 s each on 16 vCPUs (AMD EPYC, Intel Xeon).", "r²SCAN+rVV10 relaxation of a slab in our DFT code, 3 runs (16 to 33 atoms): 31 to 86 s each on 16 vCPUs (AMD EPYC).", "r²SCAN+rVV10 single point of a slab in our DFT code, 3 runs (16 to 33 atoms): 11 to 26 s each on 16 vCPUs (AMD EPYC).", "r²SCAN+rVV10 single point of a slab, from further starts of its spins, in our DFT code, 3 runs (17 to 33 atoms): 29 to 74 s each on 16 vCPUs (AMD EPYC, Intel Xeon).", "r²SCAN+rVV10 relaxation of a slab, from further starts of its spins, in our DFT code (17 atoms): 34 s on 16 vCPUs (AMD EPYC).", "HSE06 band edges of InSe, at listed points and over the zone, in our DFT code (8 atoms): 28 s on 16 vCPUs (Intel Xeon).", "HSE06 band edges of Si, at listed points and over the zone, in our DFT code (2 atoms): 7 s on 16 vCPUs (AMD EPYC)."]}